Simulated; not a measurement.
{"series": "Adsorption of substituted benzenes on α-cristobalite SiO₂(101) with 2.4 OSiMe₃ and 2.4 OH per nm²", "what_changes": "the substituent", "about": "These values are gathered from the members' own records, and the series may have further members that aren't given here. A pair of members is compared in the methods that have both. The methods disagree on it if two put it in opposite orders, each by more than any stated margin, and it's otherwise too close to tell if one is within that margin. Signs are counted likewise. A percentage is null where the mean size is within the margin. Agreement between methods doesn't show that they're right.", "quantities": [{"quantity": "adsorption energy, in eV", "methods_and_checks": ["Plane-wave PAW DFT, with one adsorbate in a periodic slab's cell. A learned potential proposed the poses, r²SCAN+rVV10 relaxed the best, and the other functionals took its lowest structure, which they relaxed again on metals and left as it was elsewhere, so another form may be lower in them. Each value is for the lowest structure found in which the adsorbate stays whole, counted from the clean slab and the free adsorbate, and is negative for binding. A member that reacted in every start, or in effect in its lowest structure, is missing. Reactions weren't searched for and no barrier was calculated, so a member with no remark on a lower product may be only metastable too. Members can also differ in their cell, as each one's coverage shows, and unlike surfaces in their slab's thickness and in how fully they're ended."], "members": [{"member": "C6H6", "note": "0.6 per nm²; no bond to the surface, reaching below the outermost atoms; its class is unchecked against measurements", "r²SCAN+rVV10": -0.49, "rev-vdW-DF2": -0.45, "RPBE-D3": -0.5, "HSE06-D3": -0.56, "ωB97M-V": -0.55}, {"member": "aniline", "note": "0.6 per nm²; hydrogen-bonded, reaching below the outermost atoms; its class is unchecked against measurements; its own record has a doubt", "r²SCAN+rVV10": -0.84, "rev-vdW-DF2": -0.76, "RPBE-D3": -0.78, "HSE06-D3": -0.87, "ωB97M-V": -0.9}, {"member": "phenol", "note": "0.6 per nm²; hydrogen-bonded, reaching below the outermost atoms; its class is unchecked against measurements; its own record has a doubt", "r²SCAN+rVV10": -0.92, "rev-vdW-DF2": -0.85, "RPBE-D3": -0.76, "HSE06-D3": -0.93, "ωB97M-V": -0.96}, {"member": "PhSH", "note": "0.6 per nm²; hydrogen-bonded, reaching below the outermost atoms; its class is unchecked against measurements; its own record has a doubt", "r²SCAN+rVV10": -0.67, "rev-vdW-DF2": -0.61, "RPBE-D3": -0.59, "HSE06-D3": -0.75, "ωB97M-V": -0.73}, {"member": "benzaldehyde", "note": "0.6 per nm²; hydrogen-bonded, reaching below the outermost atoms; the search also met a lower product of a reaction, at -2.06 eV in r²SCAN+rVV10; its class is unchecked against measurements; its own record has a doubt", "r²SCAN+rVV10": -0.8, "rev-vdW-DF2": -0.74, "RPBE-D3": -0.69, "HSE06-D3": -0.81, "ωB97M-V": -0.84}], "agreement": {"margin": 0.05, "all methods": {"on_each_member's_sign": {"agree": 5, "disagree": 0}, "on_each_pair's_order": {"agree": 8, "disagree": 0, "too_close_to_tell": 2}}, "rev-vdW-DF2 against r²SCAN+rVV10": {"on_each_member's_sign": {"agree": 5, "disagree": 0}, "on_each_pair's_order": {"agree": 9, "disagree": 0, "too_close_to_tell": 1}, "mean_difference": 0.062, "mean_absolute_difference_as_percent_of_the_mean_size": 8.3, "mean_absolute_difference_in_changes_between_members_as_percent_of_their_mean_size": 8.7}, "RPBE-D3 against r²SCAN+rVV10": {"on_each_member's_sign": {"agree": 5, "disagree": 0}, "on_each_pair's_order": {"agree": 8, "disagree": 0, "too_close_to_tell": 2}, "mean_difference": 0.08, "mean_absolute_difference_as_percent_of_the_mean_size": 11.3, "mean_absolute_difference_in_changes_between_members_as_percent_of_their_mean_size": 37.9}, "HSE06-D3 against r²SCAN+rVV10": {"on_each_member's_sign": {"agree": 5, "disagree": 0}, "on_each_pair's_order": {"agree": 9, "disagree": 0, "too_close_to_tell": 1}, "mean_difference": -0.04, "mean_absolute_difference_as_percent_of_the_mean_size": 5.4, "mean_absolute_difference_in_changes_between_members_as_percent_of_their_mean_size": 19.4}, "ωB97M-V against r²SCAN+rVV10": {"on_each_member's_sign": {"agree": 5, "disagree": 0}, "on_each_pair's_order": {"agree": 9, "disagree": 0, "too_close_to_tell": 1}, "mean_difference": -0.052, "mean_absolute_difference_as_percent_of_the_mean_size": 7.0, "mean_absolute_difference_in_changes_between_members_as_percent_of_their_mean_size": 5.8}}}]}